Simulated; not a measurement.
{"title": "Te (adatom) + As (top layer) → Te (top layer) + As (adatom), on Si(001)-2×1, with its top layer of As", "sort": "incorporation of an adatom", "process": "epitaxy on Si from the vapour, or its doping, pretreatment or contamination", "equation": "Te (adatom) + As (top layer) → Te (top layer) + As (adatom)", "surface": "Si(001)-2×1, with its top layer of As: rows of dimers, eight to a cell. It is clean.", "series": [{"series": "incorporation of an adatom, as the dopant changes (crystal: Si; face: (001)-2×1; cover: none; top layers: with its top layer of As)", "what_changes": "the dopant", "here": "Te"}, {"series": "incorporation of an adatom, as the top layers change (dopant: Te; crystal: Si; face: (001)-2×1; cover: none)", "what_changes": "the top layers", "here": "with its top layer of As"}], "method": {"slab": "The slab has 7 atomic layers, and was built at the bulk's r²SCAN+rVV10 lattice constants. Its lowest two layers are held, as is the underside's ending of H. The top's reconstruction and cover were chosen, and weren't tested against others. For this record DFT relaxed all but the 64 held atoms of the slab's 145 (Si₉₆As₁₆H₃₂Te), in a periodic cell of 15.37 by 15.37 Å at 90° (2.36 nm²) that is 22.5 Å high.", "dft": "Plane-wave PAW DFT in our DFT code, with a cutoff of 510 eV (around which the plane waves fade out), the single k-point (0.25, 0.25), Gaussian smearing of 0.02 eV and a dipole correction. Structures were converged on r²SCAN+rVV10's own forces, to 0.03 eV/Å unless a doubt says otherwise, by our optimiser, in which a learned potential only chooses the next point. Each energy is then a single point with a search for lower electronic states, magnetic ones included. The values in HSE06-D3(BJ), rev-vdW-DF2, RPBE and ωB97M-V are such single points on r²SCAN+rVV10's structures, and not those methods' own minima or saddles. RPBE has no dispersion term, so can put a state that dispersion binds, as it does a large adsorbed molecule, far too high.", "search": "Where a state's sites or forms were searched, that was done with the potential PET-MAD (PET-MAD-S 1.6, learned from r²SCAN without spin), with D3(BJ) added. DFT relaxed the lowest few, and its lowest is given, passing over any that were seen to have split or swapped atoms. A lower form may exist. Further starts, with the atom inside an opened dimer, were built by rule."}, "known_errors": ["This sort of energy hasn't been checked against measurements.", "On our structures, mostly of non-metals, VASP's single points repeated 133 of r²SCAN+rVV10's barriers to 0.008 eV on average (1% of their mean size), and 159 reaction energies to 0.012 eV (1%). A finer k-mesh moved such values by under 0.01 eV on average (under 1%), and by 0.17 eV at most.", "Energies are electronic ones, extrapolated to no smearing, with no zero-point, thermal or entropy terms and no spin–orbit coupling. They hold for this slab and coverage, and the slab's size wasn't varied for this case."], "values": [{"quantity": "incorporation energy", "definition": "The change in energy as an adatom of Te and one As atom of the top layer swap roles, which is negative where that is favoured. Each adatom is in the lowest place that was found near the site, other than those in which it enters the lattice, which can be lower, and apart from any that only this narrow cell allows. No path between the two was calculated.", "eV": {"r²SCAN+rVV10": 0.92, "HSE06-D3(BJ)": 0.9, "rev-vdW-DF2": 0.87, "RPBE": 0.87}, "agreement": "The slab's 3 methods with dispersion agree on the sign, and span 0.05 eV, or 5% of r²SCAN+rVV10's value. RPBE, without dispersion, has the same sign as r²SCAN+rVV10."}], "states": {"about": "All of these are r²SCAN+rVV10's, unless a key names another method. An atom's number is its place in the cell, and a bonded neighbour is any atom within about 1.3 times the sum of the covalent radii, which at a saddle can be a mere contact. Bader's charges are left out where their basins were doubtful, and on a slab with covalent bonds between like atoms, where their signs can mislead. Löwdin's are on another scale, and are too positive by the electrons that their orbitals miss, as their mean shows. A slab's gap and edges are those of the whole thin slab at its k-points, surface states and underside included, so they aren't the material's own. Those points omit Γ, so they can overstate even the slab's gap, and serve only to compare states. The dipole is the whole cell's, and is positive where its positive end is on top.", "each": [{"state": "Te as an adatom", "formula": "Si₉₆As₁₆H₃₂Te", "forms_relaxed_by_dft": 5, "bonded_neighbours_Å": {"Te145": "As11 2.59, As12 2.59", "As11": "Si27 2.42, Si23 2.42, Te145 2.59"}, "loewdin_charges_e": {"Te145": 0.08, "As11": -0.09, "mean of all atoms": 0.04}, "gap_eV": {"r²SCAN+rVV10": 1.85, "HSE06-D3(BJ)": 2.27}, "band_edges_from_the_vacuum_eV": {"r²SCAN+rVV10": {"highest_filled": -5.85, "lowest_empty": -4.0}, "HSE06-D3(BJ)": {"highest_filled": -6.07, "lowest_empty": -3.8}}, "dipole_e_Å": -0.61, "positions_Å": "As11 7.46 7.69 15.18; As12 11.76 7.69 15.18; Si23 7.77 5.75 13.76; Si27 7.77 9.63 13.76; Te145 9.61 7.69 16.62"}, {"state": "Te in the top layer, and the As atom that it displaced as an adatom nearby", "formula": "Si₉₆As₁₆H₃₂Te", "forms_relaxed_by_dft": 9, "bonded_neighbours_Å": {"As145": "As12 2.40, Te11 2.58", "Te11": "As145 2.58, Si27 2.62, Si23 2.62"}, "loewdin_charges_e": {"As145": -0.27, "Te11": 0.31, "mean of all atoms": 0.04}, "gap_eV": {"r²SCAN+rVV10": 1.07, "HSE06-D3(BJ)": 1.49}, "band_edges_from_the_vacuum_eV": {"r²SCAN+rVV10": {"highest_filled": -5.17, "lowest_empty": -4.1}, "HSE06-D3(BJ)": {"highest_filled": -5.39, "lowest_empty": -3.9}}, "dipole_e_Å": -0.74, "positions_Å": "Te11 7.63 7.69 15.34; As12 11.70 7.69 15.23; Si23 7.77 5.64 13.71; Si27 7.77 9.74 13.71; As145 9.81 7.69 16.70"}]}, "run_times": ["relaxations with the learned potential PET-MAD and D3(BJ), 2 runs (145 atoms): 348 to 1,078 s each on 8 vCPUs (AMD EPYC).", "r²SCAN+rVV10 relaxation in our DFT code, with the learned potential PET-MAD choosing the steps, 14 runs (145 atoms): 89 to 605 s each on 16 vCPUs (AMD EPYC, Intel Xeon).", "r²SCAN+rVV10 single point in our DFT code, with a search for lower electronic states, 14 runs (145 atoms): 96 to 404 s each on 16 vCPUs (AMD EPYC, AMD EPYC 9755, Intel Xeon, Intel Xeon 6975P-C).", "rev-vdW-DF2 single point in our DFT code, with a search for lower electronic states, 2 runs (145 atoms): 154 to 285 s each on 16 vCPUs (AMD EPYC 9755, Intel Xeon).", "RPBE single point in our DFT code, with a search for lower electronic states, 2 runs (145 atoms): 66 to 73 s each on 16 vCPUs (AMD EPYC).", "HSE06-D3(BJ) single point in our DFT code, with a search for lower electronic states, 2 runs (145 atoms): 23 s each on one H100.", "ωB97M-V single point in our DFT code, with a search for lower electronic states (145 atoms): 78 s on one H100."]}